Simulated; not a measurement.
{"material": "Pm-3m TiRe(110) on Ia-3 Lu₂O₃(110)", "family": "metals on semiconductors and insulators", "design": {"substrate": "Lu2O3", "film": "TiRe", "fit": 1}, "method": "One abrupt interface between two stoichiometric slabs in vacuum, at 0 K, with the film strained to the substrate. Indices are on the axes of each space group's standard setting. Each crystal was relaxed beforehand in r²SCAN+rVV10 in VASP. The learned potential PET-MAD ranked its faces and endings, and with D3 chose the arrangement, and but for magnetic metals and some other magnets set the film's thinning and inner displacements and each slab's far face, which DFT holds as they are. r²SCAN+rVV10 in our DFT code (PAW, 480 eV, dipole correction) relaxed up to 6 Å on each side of the interface, and the same atoms of each slab alone, for up to three pairs of endings. The values are those of the pair with the highest work of separation less the cost of its two cuts, which is the potential's less what the bare slabs gain in DFT. Band edges are those of the unstrained bulk crystals in HSE06, plus any spin–orbit shift from r²SCAN in VASP, lined up by the atoms' potentials in each slab's middle, and followed to the interface along any field there.", "check_against_measurements": {"summary": "The barriers were compared with published measurements on 249 pairs, whatever face was measured and with a pair's two barriers related by its measured gap, and were 0.45 eV off for electrons and 0.53 for holes (root mean square), with the largest misses on wide gaps. Their differences between two substrates under one metal beat predicting none, though for electrons only narrowly without the gaps of over 5 eV, but those between two metals on one substrate didn't: they were 0.44 eV off against 0.38, though 70% of those measured at 0.2 eV or more had the right sign. The works were compared with those of 62 pairs, mostly from liquid drops on ceramics or glass and then raised by 28% (the median by which the solid metals' calculated surface energies exceed their liquids' measured surface tensions), and were 0.76 J/m² too high on average, most of all on nitrides, SiC and diamond, and their differences were worse than predicting none (1.04 against 0.54 J/m²). The dipole is unchecked. Where two metals' barriers were calculated to differ by 0.65 eV or more, the measured difference was typically a third of that, so a ranking of metals is the calculation's, and may not hold in real contacts. The 25 electron barriers that were calculated at 0.6 eV or less, with 1.5 eV or more for holes, were 0.5 eV too low on average. About a fifth of the library was added after this comparison: most of its magnets, ordered alloys and semimetals, every crystal of over 24 atoms, and those with Pr, Nd or a noble gas. Eleven electron barriers with those metals, seven of them Cr's, were then 0.77 eV off, or 0.43 without Cr on BN, which was 2.2 eV too low. Three more were stopped unfinished.", "properties": {"electron barrier": {"bar": "missed, with an error in a change of substrate of 0.63 eV, against a bar of 0.40 and 1.31 for predicting no change", "least_change_taken_as_resolved": "0.65 eV"}, "hole barrier": {"bar": "missed, with an error in a change of substrate of 0.80 eV, against a bar of 0.40 and 1.71 for predicting no change", "least_change_taken_as_resolved": "0.8 eV"}}, "failed": {"a barrier's change between two metals on one substrate": "an error of 0.44 eV, against a bar of 0.40 and 0.38 for predicting no change", "work of separation": "an error in a change of 1.04 J/m², against a bar of 0.45 and 0.54 for predicting no change"}}, "warnings": ["The 4f electrons of Lu are held in the core, as for a trivalent atom, by pslibrary's PAW files with an added f projector that was set by agreement with VASP.", "Only those faces of Lu₂O₃ that have small cells were tried, so it may have one of lower energy.", "Nothing tests how far the two crystals would react in time, or whether this interface could be grown. Other faces, endings or oxygen contents can give very different values."], "caution": "Some of these results are doubtful; see the notes after them.", "substrate": {"formula": "Lu2O3", "space_group": "Ia-3", "face": "(110)", "cells_in_the_ending": 1, "outer_planes_before_relaxing": "LuO₃, Lu₃O₂ at 0.4 Å, O at 0.6 Å, Lu₃O₃ at 2.0 Å", "on_the_relaxed_bare_face": "each element's outermost atom lies at a depth of 0.0 Å for O and 0.2 Å for Lu", "hse06_gap_eV": 5.72, "r2scan_rvv10_gap_without_spin_orbit_coupling_eV": 4.64, "spin_orbit_coupling_included": true, "bare_ionisation_energy_eV": 6.21, "bare_electron_affinity_eV": 0.5}, "film": {"formula": "TiRe", "space_group": "Pm-3m", "face": "(110)", "cells_in_the_ending": 1, "outer_planes_before_relaxing": "TiRe, TiRe at 2.2 Å", "on_the_relaxed_bare_face": "each element's outermost atom lies at a depth of 0.0 Å for Re and 0.0 Å for Ti", "note": "The lattice lengths are the unstrained crystal's, and the bare levels the strained film's.", "bare_work_function_eV": 5.07}, "fit": "6 cells of TiRe(110) on 1 of Lu₂O₃(110), with [001] along [1-1-1], in 74.1 Å² and 172 atoms; the film is strained by −4.5% and −4.5% in the plane and +4.9% along its normal", "values": {"electron_barrier_eV": 1.31, "hole_barrier_eV": 4.41, "work_of_separation_J_per_m2": 1.64, "shortest_distance_across_A": 2.0, "interface_dipole_eV": 3.26}, "standard_errors": {}, "definitions": {"electron_barrier_eV": "The substrate's conduction edge less the Fermi level.", "hole_barrier_eV": "The Fermi level less the substrate's valence edge.", "work_of_separation_J_per_m2": "The energy to part the interface into two relaxed slabs, with the film still strained.", "shortest_distance_across_A": "The shortest distance between an atom of the substrate and one of the film.", "interface_dipole_eV": "How far joining raises the film's levels against the substrate's, from where a common vacuum level puts them."}, "search": ["the learned potential PET-MAD, with D3's dispersion, relaxed 32 placings of 2 pairs of endings, and has a work of separation of 2.20 J/m² for this one", "Lu₂O₃ ends, before relaxing and in one cell of its face, in LuO₃, Lu₃O₂ at 0.4 Å, O at 0.6 Å, Lu₃O₃ at 2.0 Å", "TiRe ends, before relaxing and in one cell of its face, in TiRe, TiRe at 2.2 Å"], "other_endings": ["in the same DFT with Lu₂O₃ ending in Lu₃O₃, LuO₃ at 0.4 Å, LuO₃ at 1.8 Å, Lu₃O₂ at 2.2 Å, which ranks 0.09 J/m² behind: electron barrier 1.48 eV, hole barrier 4.23 eV, dipole +3.30 eV and work of separation 1.56 J/m², with a bare ionisation energy of 6.00 eV for Lu₂O₃ and Ti–O nearest across (its joined cell's furthest atom, of Ti, moved 0.98 Å; less sure, for an unsettled relaxation)"], "bonding": "shortest distance across 2.00 Å (Ti–O, the film's atom first); contacts within 1.17 times their covalent radii and 0.7 Å of both atoms' shortest: Ti–O 6.7 per nm² at 2.00–2.28 Å, Re–O 2.7 per nm² at 2.04–2.40 Å, Ti–Lu 2.7 per nm² at 2.82–2.90 Å, Re–Lu 5.4 per nm² at 2.93–3.47 Å", "structure": {"cell_A": [[8.868, 0.0, 0.0], [-2.956, 8.36, 0.0], [0.0, 0.0, 44.8]], "symbols": "Lu O O O Lu Lu O O O Lu O Lu O O Lu Lu O O Lu O Lu O O O Lu Lu O O O Lu O Lu O O Lu Lu O O Lu O Lu O O O Lu Lu O O O Lu O Lu O O Lu Lu O O Lu O Lu O O O Lu Lu O O O Lu O Lu O O Lu Lu O O Lu O Lu O O O Lu Lu O O O Lu O Lu O O Lu Lu O O Lu O Ti Re Ti Re Ti Re Ti Re Ti Re Ti Re Ti Re Ti Re Ti Re Ti Re Ti Re Ti Re Ti Re Ti Re Ti Re Ti Re Ti Re Ti Re Ti Re Ti Re Ti Re Ti Re Ti Re Ti Re Ti Re Ti Re Ti Re Ti Re Ti Re Ti Re Ti Re Ti Re Ti Re Ti Re Ti Re Ti Re", "substrate_atoms": 100, "positions_from_the_learned_potential_A": [[1.67, 4.94, 7.21], [5.23, 7.74, 7.14], [4.97, 0.75, 7.14], [3.8, 4.96, 7.21], [4.21, 2.81, 7.4], [-1.71, 7.02, 7.42], [6.28, 3.16, 7.53], [1.95, 2.93, 7.48], [-0.44, 5.33, 7.3], [7.05, 1.13, 7.58], [-0.74, 8.27, 8.75], [4.24, 6.38, 8.72], [1.95, 6.17, 8.88], [-0.46, 2.19, 9.03], [-1.44, 4.14, 8.97], [1.44, 8.33, 9.05], [6.37, 6.11, 9.14], [3.9, 2.1, 9.39], [1.64, 1.95, 9.35], [6.57, 0.08, 9.41], [-1.29, 7.15, 10.71], [6.37, 3.15, 10.76], [3.95, 5.44, 10.73], [-0.45, 5.08, 10.85], [1.68, 5.51, 10.94], [7.56, 1.33, 10.92], [1.97, 3.37, 11.01], [0.81, 7.6, 11.09], [0.82, 0.75, 11.11], [4.25, 3.29, 11.16], [3.79, 8.36, 12.43], [7.19, 4.32, 12.51], [-2.25, 6.5, 12.52], [3.66, 1.77, 12.67], [4.43, 6.27, 12.75], [1.48, 2.09, 12.75], [-0.7, 2.41, 12.84], [2.25, 6.04, 12.99], [1.67, 8.22, 12.99], [5.08, 4.18, 13.07], [7.59, 0.91, 14.32], [2.12, 3.41, 14.4], [-0.83, 4.95, 14.41], [0.97, 0.82, 14.48], [-1.67, 7.04, 14.56], [4.24, 2.86, 14.56], [0.45, 7.46, 14.64], [4.94, 7.13, 14.72], [5.46, 1.05, 14.73], [1.28, 5.36, 14.8], [5.21, 4.09, 16.05], [1.28, 2.23, 16.13], [7.9, 2.05, 16.14], [2.51, 6.41, 16.29], [4.43, -0.0, 16.37], [-1.48, 4.18, 16.37], [3.4, 1.95, 16.46], [-1.98, 6.31, 16.61], [4.63, 6.13, 16.61], [0.7, 4.27, 16.69], [4.63, 3.0, 17.94], [0.45, 7.31, 18.02], [0.97, 1.23, 18.03], [5.46, 0.9, 18.1], [7.59, 1.32, 18.18], [1.67, 5.5, 18.18], [4.94, 7.54, 18.26], [6.74, 3.41, 18.34], [3.79, 4.95, 18.35], [-1.67, 7.45, 18.42], [0.8, 4.2, 19.75], [4.27, 0.15, 19.74], [3.68, 2.35, 19.81], [6.6, 5.95, 19.93], [1.48, 2.1, 20.0], [4.42, 6.26, 20.01], [2.25, 6.59, 20.14], [8.16, 1.81, 20.32], [-1.31, 4.02, 20.24], [2.14, 0.01, 20.26], [1.66, 5.1, 21.66], [5.12, 7.49, 21.87], [5.12, 0.76, 21.65], [3.92, 5.0, 21.79], [4.29, 2.86, 21.86], [-1.63, 7.13, 21.73], [6.42, 3.28, 22.0], [1.98, 2.98, 22.01], [-0.48, 5.33, 22.08], [7.2, 1.14, 22.19], [2.18, 0.1, 23.06], [4.21, 6.34, 23.5], [2.01, 6.15, 23.59], [-0.52, 2.14, 23.78], [-1.34, 4.14, 23.67], [1.31, 8.24, 23.5], [6.17, 5.71, 24.7], [4.06, 2.07, 23.89], [1.69, 1.96, 23.83], [6.46, 0.01, 23.98], [1.83, 3.99, 37.66], [0.35, 6.08, 37.56], [1.83, 6.08, 35.33], [0.35, 3.99, 35.41], [1.82, 3.99, 33.1], [0.35, 6.08, 33.09], [1.82, 6.09, 30.79], [0.33, 3.99, 30.82], [1.83, 3.99, 28.65], [0.37, 6.08, 28.45], [1.82, 6.07, 25.64], [0.4, 4.06, 26.34], [-1.13, 8.17, 37.66], [0.35, 1.9, 37.56], [1.83, 1.9, 35.33], [-2.61, 8.17, 35.41], [-1.13, 8.17, 33.1], [0.35, 1.9, 33.09], [1.82, 1.9, 30.86], [-2.62, 8.17, 30.83], [-1.12, 8.15, 28.63], [0.3, 1.9, 28.58], [1.86, 1.91, 26.64], [-2.54, 8.24, 26.4], [-1.13, 3.99, 37.66], [6.26, 6.08, 37.56], [-1.13, 6.08, 35.33], [6.26, 3.99, 35.41], [-1.13, 3.99, 33.1], [6.26, 6.08, 33.09], [-1.13, 6.08, 30.81], [6.26, 3.99, 30.79], [-1.14, 3.99, 28.52], [6.27, 6.09, 28.52], [-1.13, 6.11, 26.19], [6.24, 3.93, 26.29], [4.78, 8.17, 37.66], [6.26, 1.9, 37.56], [7.74, 1.9, 35.33], [3.3, 8.17, 35.41], [4.78, 8.17, 33.1], [6.26, 1.9, 33.09], [7.72, 1.9, 30.78], [3.3, 8.17, 30.77], [4.75, 8.18, 28.49], [6.25, 1.9, 28.33], [7.84, 1.94, 25.85], [3.34, 8.2, 26.0], [4.78, 3.99, 37.66], [3.3, 6.08, 37.56], [4.78, 6.08, 35.33], [3.3, 3.99, 35.41], [4.78, 3.99, 33.1], [3.3, 6.08, 33.09], [4.78, 6.09, 30.81], [3.31, 3.99, 30.83], [4.79, 4.0, 28.54], [3.27, 6.09, 28.47], [4.81, 6.1, 26.33], [3.24, 4.08, 26.38], [1.83, 8.17, 37.66], [3.3, 1.9, 37.56], [4.78, 1.9, 35.33], [0.35, 8.17, 35.41], [1.82, 8.17, 33.1], [3.3, 1.9, 33.09], [4.8, 1.9, 30.79], [0.36, 8.17, 30.81], [1.85, 8.17, 28.45], [3.36, 1.9, 28.59], [4.66, 2.02, 25.76], [0.37, 8.15, 26.35]], "relaxed_positions_A": [[1.67, 4.94, 7.21], [5.23, 7.74, 7.14], [4.97, 0.75, 7.14], [3.8, 4.96, 7.21], [4.21, 2.81, 7.4], [-1.71, 7.02, 7.42], [6.28, 3.16, 7.53], [1.95, 2.93, 7.48], [-0.44, 5.33, 7.3], [7.05, 1.13, 7.58], [-0.74, 8.27, 8.75], [4.24, 6.38, 8.72], [1.95, 6.17, 8.88], [-0.46, 2.19, 9.03], [-1.44, 4.14, 8.97], [1.44, 8.33, 9.05], [6.37, 6.11, 9.14], [3.9, 2.1, 9.39], [1.64, 1.95, 9.35], [6.57, 0.08, 9.41], [-1.29, 7.15, 10.71], [6.37, 3.15, 10.76], [3.95, 5.44, 10.73], [-0.45, 5.08, 10.85], [1.68, 5.51, 10.94], [7.56, 1.33, 10.92], [1.97, 3.37, 11.01], [0.81, 7.6, 11.09], [0.82, 0.75, 11.11], [4.25, 3.29, 11.16], [3.79, 8.36, 12.43], [7.19, 4.32, 12.51], [-2.25, 6.5, 12.52], [3.66, 1.77, 12.67], [4.43, 6.27, 12.75], [1.48, 2.09, 12.75], [-0.7, 2.41, 12.84], [2.25, 6.04, 12.99], [1.67, 8.22, 12.99], [5.08, 4.18, 13.07], [7.59, 0.91, 14.32], [2.12, 3.41, 14.4], [-0.83, 4.95, 14.41], [0.97, 0.82, 14.48], [-1.67, 7.04, 14.56], [4.24, 2.86, 14.56], [0.45, 7.46, 14.64], [4.94, 7.13, 14.72], [5.46, 1.05, 14.73], [1.28, 5.36, 14.8], [5.21, 4.09, 16.05], [1.28, 2.23, 16.13], [7.9, 2.05, 16.14], [2.51, 6.41, 16.29], [4.43, 0.0, 16.37], [-1.48, 4.18, 16.37], [3.4, 1.95, 16.46], [-1.98, 6.31, 16.61], [4.63, 6.13, 16.61], [0.7, 4.27, 16.69], [4.63, 3.0, 17.94], [0.45, 7.31, 18.02], [0.97, 1.23, 18.03], [5.46, 0.9, 18.1], [7.59, 1.32, 18.18], [1.67, 5.5, 18.18], [4.94, 7.54, 18.26], [6.74, 3.41, 18.34], [3.79, 4.95, 18.35], [-1.67, 7.45, 18.42], [0.82, 4.18, 19.7], [4.25, 0.15, 19.72], [3.66, 2.32, 19.76], [6.6, 5.94, 19.89], [1.48, 2.1, 19.99], [4.42, 6.26, 20.0], [2.25, 6.58, 20.1], [8.17, 1.82, 20.26], [-1.28, 4.03, 20.24], [2.12, -0.01, 20.24], [1.68, 5.08, 21.61], [5.12, 7.5, 21.78], [5.12, 0.78, 21.58], [3.93, 5.0, 21.72], [4.28, 2.86, 21.82], [-1.64, 7.1, 21.71], [6.41, 3.28, 21.91], [2.0, 2.97, 21.94], [-0.48, 5.29, 21.99], [7.2, 1.15, 22.13], [2.2, 0.08, 22.98], [4.22, 6.35, 23.43], [2.03, 6.19, 23.45], [-0.5, 2.16, 23.62], [-1.35, 4.13, 23.61], [1.32, 8.27, 23.4], [6.18, 5.69, 24.54], [4.02, 2.05, 23.79], [1.68, 1.93, 23.76], [6.47, 0.01, 23.86], [1.82, 4.03, 37.61], [0.34, 6.12, 37.51], [1.82, 6.12, 35.28], [0.34, 4.03, 35.36], [1.82, 4.03, 33.05], [0.34, 6.12, 33.04], [1.81, 6.12, 30.75], [0.32, 4.03, 30.77], [1.79, 4.03, 28.55], [0.35, 6.11, 28.4], [1.82, 6.06, 25.51], [0.39, 4.07, 26.24], [-1.14, 8.21, 37.61], [0.34, 1.94, 37.51], [1.82, 1.94, 35.28], [-2.62, 8.21, 35.36], [-1.14, 8.21, 33.05], [0.34, 1.94, 33.04], [1.81, 1.94, 30.81], [-2.63, 8.21, 30.77], [-1.12, 8.18, 28.56], [0.29, 1.92, 28.52], [1.86, 1.94, 26.57], [-2.5, 8.28, 26.31], [-1.14, 4.03, 37.61], [6.25, 6.12, 37.51], [-1.14, 6.12, 35.28], [6.25, 4.03, 35.36], [-1.14, 4.03, 33.05], [6.25, 6.12, 33.04], [-1.14, 6.11, 30.78], [6.24, 4.03, 30.74], [-1.16, 4.02, 28.44], [6.26, 6.12, 28.47], [-1.13, 6.12, 26.1], [6.17, 3.95, 26.2], [4.77, 8.21, 37.61], [6.25, 1.94, 37.51], [7.73, 1.94, 35.28], [3.3, 8.21, 35.36], [4.77, 8.21, 33.05], [6.25, 1.94, 33.04], [7.71, 1.93, 30.75], [3.29, 8.21, 30.72], [4.75, 8.2, 28.43], [6.24, 1.93, 28.29], [7.84, 1.97, 25.83], [3.35, 8.24, 25.89], [4.77, 4.03, 37.61], [3.3, 6.12, 37.51], [4.78, 6.12, 35.28], [3.3, 4.03, 35.36], [4.77, 4.03, 33.05], [3.29, 6.12, 33.04], [4.76, 6.12, 30.76], [3.3, 4.03, 30.77], [4.78, 4.04, 28.46], [3.26, 6.11, 28.4], [4.83, 6.18, 26.27], [3.25, 4.13, 26.24], [1.82, 8.21, 37.61], [3.3, 1.94, 37.51], [4.78, 1.94, 35.28], [0.34, 8.21, 35.36], [1.82, 8.21, 33.05], [3.29, 1.94, 33.04], [4.78, 1.93, 30.75], [0.34, 8.2, 30.77], [1.84, 8.2, 28.41], [3.35, 1.94, 28.54], [4.62, 2.03, 25.7], [0.4, 8.15, 26.27]], "largest_force_eV_per_A": 0.045}, "notes_on_the_results": {"known_limit": "Against measurements of liquid metals on crystals with a gap, this method's works of separation did worse than predicting no change. They are those of ideal, clean faces, and can be many times the measured ones, above all on diamond, SiC and nitrides. Where our DFT code holds a lanthanide's 4f shell in the core, it uses pslibrary's PAW files with an added f projector. That projector was set by agreement with VASP, so a repeat in VASP isn't wholly independent. "}, "run_times": ["structure search with the learned potential PET-MAD and D3 (172 atoms): 345 s on 16 vCPUs (AMD EPYC).", "r²SCAN+rVV10 potentials and edges of a bulk crystal in our DFT code (40 atoms): 13 s on 16 vCPUs (AMD EPYC).", "HSE06 band edges of a bulk crystal in our DFT code (40 atoms): 102 s on 60 vCPUs (AMD EPYC).", "r²SCAN+rVV10 relaxation of a slab in our DFT code, 7 runs (100 to 172 atoms): 287 to 8,542 s each on 16 vCPUs (AMD EPYC, Intel Xeon).", "r²SCAN+rVV10 single point of a slab in our DFT code, 2 runs (172 atoms): 1,332 to 1,601 s each on 60 vCPUs (Intel Xeon).", "r²SCAN+rVV10 single point of a slab in our DFT code, 2 runs (100 atoms): 215 to 498 s each on 16 vCPUs (AMD EPYC, Intel Xeon).", "r²SCAN+rVV10 relaxation of a slab in our DFT code (72 atoms): 134 s on 16 vCPUs (Intel Xeon).", "r²SCAN+rVV10 single point of a slab in our DFT code (72 atoms): 188 s on 16 vCPUs (Intel Xeon)."]}